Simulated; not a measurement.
{"formula": "TlSr4Al2O9", "space_group": "I4/mmm", "property": "orbital make-up of the electronic states", "method": {"name": "r²SCAN, with Löwdin's projections of the states", "program": "our DFT code", "known_error": "In our tests on 61 crystals, our DFT code and VASP agreed within 0.05 eV on a centre and 1 point on a share nine times in ten, but another choice of orbitals often changes a share by 10 to 60% of itself, and typically moves a centre by 0.1 eV, or by 0.3 for an early metal's d and 0.7 for a metal's p."}, "notes": ["Our DFT code projects the states on free atoms' orbitals, made orthogonal by Löwdin's method, and our own script averages over energy, so counts and shares are approximate.", "A shell's centre is the mean energy of the middle 80% of its filled states, over all its element's atoms, and its marks are the means around their 10% and 90% points. Its count includes its share of the bonds, so a formally empty shell has one too.", "What a shell has below the lowest energy that is counted, as in the 2s bands of N, O and F, is left out, so its count can be short.", "Energies are from the Fermi level, and states are counted down to −12 eV, or −17 for Tl 6s. A shell may have gaps between its marks, so its centre is a mean and needn't be a level. Weight in a distant band can pull a mark far out, and the centre too.", "Densities of states are of both spins, and are converged to about 5%, except beside narrow peaks and in dips. Those at the Fermi level are averaged over about 0.1 eV, so beside a steep edge they take in its tail.", "The rest of the states lies in shells that aren't named, such as most elements' outer s, or in no orbital, as between the atoms. Most metals' empty p shells aren't projected on, so their neighbours' counts and shares take in part of that weight.", "The empty d shell of Sr is projected on for the shares, and not for the counts.", "The d shell of Sr is wide enough to take in part of the neighbours' states, so its weight at the Fermi level can be too high.", "These states are calculated without spin–orbit coupling, which would split Tl 6p.", "The remaining notes are on the crystal's structure and ground state.", "Without a U, r²SCAN can turn an insulating oxide or halide with moments into a metal.", "r²SCAN can give a metal moments that are too large, or that the real one lacks, and can choose the wrong order."], "caution": "The crystal's structure or ground state is in some doubt; see the notes after the results.", "values": {"filled_shells": {"Tl 6s": {"electrons_per_atom": 0.9, "centre_eV": -5.05, "lower_mark_eV": -5.8, "upper_mark_eV": -3.6}, "Tl 6p": {"electrons_per_atom": 0.8, "centre_eV": -2.4, "lower_mark_eV": -4.1, "upper_mark_eV": -1.3}, "Al 3p": {"electrons_per_atom": 0.7, "centre_eV": -3.6, "lower_mark_eV": -5.2, "upper_mark_eV": -2.0}, "O 2p": {"electrons_per_atom": 5.2, "centre_eV": -1.84, "lower_mark_eV": -4.3, "upper_mark_eV": -0.6}}, "states_at_the_fermi_level_per_eV_per_atom": 0.23, "mean_states_per_eV_per_atom_in_ranges_from_the_fermi_level": {"−1.5 to 0 eV": 0.89, "−0.3 to 0 eV": 0.28, "0 to 0.3 eV": 0.15, "0 to 1.5 eV": 0.041}, "shares_at_the_fermi_level_percent": {"O 2p": 93, "Sr 4d": 2, "the rest": 4}, "states_at_the_fermi_level_per_eV_per_atom_of_its_element": {"Tl 6s": 0.007, "Tl 6p": 0.016, "Sr 4d": 0.014, "Al 3p": 0.008, "O 2p": 0.38}}, "structure": {"cell": {"a": 3.67, "c": 31.285}, "sites": [["Tl", "2a", 0, 0, 0], ["Sr", "4e", 0, 0, 0.2928], ["Sr", "4e", 0, 0, 0.4169], ["Al", "4e", 0, 0, 0.153], ["O", "2b", 0, 0, 0.5], ["O", "4e", 0, 0, 0.0655], ["O", "4e", 0, 0, 0.2119], ["O", "8g", 0, 0.5, 0.1435]], "relaxed_in": "r²SCAN", "starting_structure": "a guess, made by putting other elements into another crystal's structure, and relaxing or resizing it with learned potentials"}, "ground_state": {"method": "r²SCAN", "program": "our DFT code", "energy_above_hull_meV_per_atom": 11, "magnetic_order": "ferromagnetic", "kind_of_order_is_decided_in_this_method": false}, "notes_on_the_results": {"notes": ["Within 1.5 eV of the Fermi level the density of states, per eV and atom and averaged over about 0.1 eV, is highest (1.65) at −1.00 eV. It stays above half of that from −1.23 to −0.58 eV. Within 1.5 eV of the Fermi level it is lowest (0.000) at +1.40 eV.", "The remaining notes are on the crystal's structure and ground state.", "The crystal's relaxation began in space group Fmm2 with 16 atoms in the primitive cell, and ended within 0.03 Å of the higher symmetry of space group I4/mmm.", "The magnetic order is undecided, since the lowest states are too close to rank with confidence.", "The ground state's Fermi level lies about 0.6 eV below a gap of about 1.6 eV, with 1 hole between them for every 16 atoms."]}, "run_times": {"this_property": ["Our DFT code, r²SCAN single point with density of states, 4 runs (16 atoms, 18×18×18 k-mesh for the density of states, spin-polarised): from 9.2 min (10×10×10 k-mesh) to 24 min (15×15×15 k-mesh) on 16 vCPUs (Intel Xeon), summing to 70 min.", "Of these, the runs added for the analysis of the shells (methods run: r²SCAN) used 10 vCPU-hours.", "Of these, the runs added for the analysis of the Fermi level (methods run: r²SCAN) used 8.1 vCPU-hours.", "A calculation may also rest on runs that weren't added for it."]}}